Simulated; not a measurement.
{"series": "La in place of Hf, at charge -1, at the grain boundaries of HfO2 (monoclinic)", "what_changes": "the boundary", "about": "These values are gathered from the members' own records, and the series may have further members that aren't given here. A pair of members is compared in the methods that have both. The methods disagree on it if two put it in opposite orders, each by more than any stated margin, and it's otherwise too close to tell if one is within that margin. Signs are counted likewise. A percentage is null where the mean size is within the margin. Agreement between methods doesn't show that they're right.", "quantities": [{"quantity": "segregation energy, in eV: the guest's lowest form at the boundary less its lowest in the bulk, so negative where it's bound", "methods_and_checks": ["r²SCAN relaxations, from a learned potential's search, with the other methods as single points on those structures, scaled to their own lattices. They're at 0 K, with one guest in a small periodic cell. DD-PBE0 is the dielectric-dependent hybrid, with 22.0% of exact exchange, from r²SCAN's ε∞ of the crystal. A guest is kept to its named sort of site, in the bulk too, though it may prefer another. In our tests on 5 cases in oxides, twice the area moved the lowest segregation energy by 0.07 eV on average (12% of the mean size, and at most 0.29 eV). Harder searches on other potentials found a form over 0.05 eV lower, in the bulk or at the boundary, in none of 12 random cases. Our segregation energies in oxides have no lab check, as we found no usable measurement."], "members": [{"member": "(100) twin boundary", "r²SCAN": -0.13, "HSE06": -0.12, "DD-PBE0": -0.12, "PBEsol": -0.11}, {"member": "(110) twin boundary", "r²SCAN": -0.86, "HSE06": -0.81, "DD-PBE0": -0.79, "PBEsol": -0.92}, {"member": "(101) twin boundary", "r²SCAN": -0.83, "HSE06": -0.78, "DD-PBE0": -0.78, "PBEsol": -0.78}, {"member": "(011) twin boundary", "note": "The cell's two grains differ in potential. The zero is in the one at smaller z, and against the other every segregation energy would change by about +0.5 eV.", "r²SCAN": -1.45, "HSE06": -1.42, "DD-PBE0": -1.41, "PBEsol": -1.39}, {"member": "(-111) twin boundary", "note": "The cell's two grains differ in potential. The zero is in the one at smaller z, and against the other every segregation energy would change by about -0.1 eV.", "r²SCAN": -1.26, "HSE06": -1.23, "DD-PBE0": -1.23, "PBEsol": -1.11}], "agreement": {"margin": 0.05, "all methods": {"on_each_member's_sign": {"agree": 5, "disagree": 0}, "on_each_pair's_order": {"agree": 9, "disagree": 0, "too_close_to_tell": 1}}, "HSE06 against r²SCAN": {"on_each_member's_sign": {"agree": 5, "disagree": 0}, "on_each_pair's_order": {"agree": 9, "disagree": 0, "too_close_to_tell": 1}, "mean_difference": 0.034, "mean_absolute_difference_as_percent_of_the_mean_size": 3.8, "mean_absolute_difference_in_changes_between_members_as_percent_of_their_mean_size": 3.3}, "DD-PBE0 against r²SCAN": {"on_each_member's_sign": {"agree": 5, "disagree": 0}, "on_each_pair's_order": {"agree": 9, "disagree": 0, "too_close_to_tell": 1}, "mean_difference": 0.04, "mean_absolute_difference_as_percent_of_the_mean_size": 4.4, "mean_absolute_difference_in_changes_between_members_as_percent_of_their_mean_size": 4.6}, "PBEsol against r²SCAN": {"on_each_member's_sign": {"agree": 5, "disagree": 0}, "on_each_pair's_order": {"agree": 9, "disagree": 0, "too_close_to_tell": 1}, "mean_difference": 0.044, "mean_absolute_difference_as_percent_of_the_mean_size": 7.5, "mean_absolute_difference_in_changes_between_members_as_percent_of_their_mean_size": 15.0}}}]}